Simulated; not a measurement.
{"series": "Diffusion of the host's own atoms along the Σ9 (221)[1-10] symmetric tilt boundary of metals", "what_changes": "the host", "about": "These values are gathered from the members' own records, and the series may have further members that aren't given here. A pair of members is compared in the methods that have both. The methods disagree on it if two put it in opposite orders, each by more than any stated margin, and it's otherwise too close to tell if one is within that margin. Signs are counted likewise. A percentage is null where the mean size is within the margin. Agreement between methods doesn't show that they're right.", "quantities": [{"quantity": "activation energy in the easiest direction, in eV", "methods_and_checks": [{"for": ["Al (fcc)", "Cu (fcc)", "Mo (bcc)", "Rh (fcc)", "Ag (fcc)", "W (bcc)", "Ir (fcc)", "Au (fcc)"], "about": "r²SCAN forms and saddles in the DFT code, from a learned potential's search, with the other methods as single points on those structures, scaled to their own lattices. They're at 0 K, with one defect in a small periodic cell. Each activation energy counts from the lowest state in its own cell, so a boundary that binds the mover can have a higher one than the crystal and still carry more. H, B, C, N and O were made to travel only as interstitials. This sort missed its lab check, of activation energies in metals. Differences between guests in one metal were off by 0.41 eV, or 148% of their measured size. Differences between metals' self-diffusion were off by 0.50 eV, or 54% of their measured size. Most guests' measurements are of the triple product, which includes segregation, and were compared with the route's top over the guest in the perfect crystal. The median of three of our higher-energy boundaries stood for a polycrystal. Each was taken in its easiest direction, though a real polycrystal needs the harder ones too."}, {"for": ["Co (fcc)", "Ni (fcc)", "Pt (fcc)"], "about": "Each activation energy counts from the lowest state in its own cell, so a boundary that binds the mover can have a higher one than the crystal and still carry more. H, B, C, N and O were made to travel only as interstitials. This sort missed its lab check, of activation energies in metals. Differences between guests in one metal were off by 0.41 eV, or 148% of their measured size. Differences between metals' self-diffusion were off by 0.50 eV, or 54% of their measured size. Most guests' measurements are of the triple product, which includes segregation, and were compared with the route's top over the guest in the perfect crystal. The median of three of our higher-energy boundaries stood for a polycrystal. Each was taken in its easiest direction, though a real polycrystal needs the harder ones too."}], "members": [{"member": "Al (fcc)", "r²SCAN": 0.88, "PBEsol": 0.75, "RPBE": 0.7}, {"member": "Co (fcc)"}, {"member": "Ni (fcc)"}, {"member": "Cu (fcc)", "r²SCAN": 0.94, "PBEsol": 0.95, "RPBE": 0.78}, {"member": "Mo (bcc)", "r²SCAN": 0.63, "PBEsol": 0.57, "RPBE": 0.49}, {"member": "Rh (fcc)", "r²SCAN": 2.19, "PBEsol": 2.35, "RPBE": 1.99}, {"member": "Ag (fcc)", "r²SCAN": 0.71, "PBEsol": 0.8, "RPBE": 0.58}, {"member": "W (bcc)", "note": "For the W interstitial, at the boundary: in this narrow cell it can travel through its periodic image, by a closed row of displaced atoms or by leaving a part of itself behind, which is no lone defect's route. Such forms, and the hops whose proposed paths do so, were set aside. ", "r²SCAN": 1.6, "PBEsol": 1.55, "RPBE": 1.47}, {"member": "Ir (fcc)", "r²SCAN": 2.78, "PBEsol": 3.02, "RPBE": 2.57}, {"member": "Pt (fcc)"}, {"member": "Au (fcc)", "r²SCAN": 0.67, "PBEsol": 0.85, "RPBE": 0.51}]}, {"quantity": "activation energy in the easiest direction less the perfect crystal's, in eV", "methods_and_checks": [{"for": ["Al (fcc)", "Cu (fcc)", "Mo (bcc)", "Rh (fcc)", "Ag (fcc)", "W (bcc)", "Ir (fcc)", "Au (fcc)"], "about": "r²SCAN forms and saddles in the DFT code, from a learned potential's search, with the other methods as single points on those structures, scaled to their own lattices. They're at 0 K, with one defect in a small periodic cell. Each activation energy counts from the lowest state in its own cell, so a boundary that binds the mover can have a higher one than the crystal and still carry more. H, B, C, N and O were made to travel only as interstitials. This sort missed its lab check, of activation energies in metals. Differences between guests in one metal were off by 0.41 eV, or 148% of their measured size. Differences between metals' self-diffusion were off by 0.50 eV, or 54% of their measured size. Most guests' measurements are of the triple product, which includes segregation, and were compared with the route's top over the guest in the perfect crystal. The median of three of our higher-energy boundaries stood for a polycrystal. Each was taken in its easiest direction, though a real polycrystal needs the harder ones too."}, {"for": ["Co (fcc)", "Ni (fcc)", "Pt (fcc)"], "about": "Each activation energy counts from the lowest state in its own cell, so a boundary that binds the mover can have a higher one than the crystal and still carry more. H, B, C, N and O were made to travel only as interstitials. This sort missed its lab check, of activation energies in metals. Differences between guests in one metal were off by 0.41 eV, or 148% of their measured size. Differences between metals' self-diffusion were off by 0.50 eV, or 54% of their measured size. Most guests' measurements are of the triple product, which includes segregation, and were compared with the route's top over the guest in the perfect crystal. The median of three of our higher-energy boundaries stood for a polycrystal. Each was taken in its easiest direction, though a real polycrystal needs the harder ones too."}], "members": [{"member": "Al (fcc)", "r²SCAN": -0.63, "PBEsol": -0.64, "RPBE": -0.55}, {"member": "Co (fcc)"}, {"member": "Ni (fcc)"}, {"member": "Cu (fcc)", "r²SCAN": -1.03, "PBEsol": -1.12, "RPBE": -0.91}, {"member": "Mo (bcc)", "r²SCAN": -3.79, "PBEsol": -3.66, "RPBE": -3.46}, {"member": "Rh (fcc)", "r²SCAN": -1.51, "PBEsol": -1.72, "RPBE": -1.45}, {"member": "Ag (fcc)", "r²SCAN": -0.74, "PBEsol": -0.92, "RPBE": -0.6}, {"member": "W (bcc)", "note": "For the W interstitial, at the boundary: in this narrow cell it can travel through its periodic image, by a closed row of displaced atoms or by leaving a part of itself behind, which is no lone defect's route. Such forms, and the hops whose proposed paths do so, were set aside. ", "r²SCAN": -3.89, "PBEsol": -3.59, "RPBE": -3.41}, {"member": "Ir (fcc)", "r²SCAN": -1.55, "PBEsol": -1.69, "RPBE": -1.5}, {"member": "Pt (fcc)"}, {"member": "Au (fcc)", "r²SCAN": -0.27, "PBEsol": -0.43, "RPBE": -0.26}]}]}